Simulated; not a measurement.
{"series": "The (110) films of WSi2 (C11b), with F on the upper face", "what_changes": "the thickness", "about": "These values are gathered from the members' own records, and the series may have further members that aren't given here. A pair of members is compared in the methods that have both. The methods disagree on it if two put it in opposite orders, each by more than any stated margin, and it's otherwise too close to tell if one is within that margin. Signs are counted likewise. A percentage is null where the mean size is within the margin. Agreement between methods doesn't show that they're right.", "quantities": [{"quantity": "the ballistic conductance per area along [1-1-1], in 1/(fΩ m²)", "methods_and_checks": [{"for": ["0.68 nm, of W3FSi6"], "about": "Plane-wave DFT in VASP, for perfect, free-standing cuts through the crystal, relaxed in r²SCAN, and scaled to each other method's lattice. The cover has one atom in each repeat of the bare film, or 5.6 per nm². It's perfectly ordered, so it changes the bands but scatters nothing. Its atoms lie 4.5 Å apart, in rows that are 3.9 Å apart and run at 0° to [1-1-1] and 60° to [1-10]. Sizes are nominal. The ballistic conductance counts the open channels at 300 K, and isn't a resistivity. It hasn't been checked against measurements."}, {"for": ["1.14 nm, of W5FSi10"], "about": "Plane-wave DFT in VASP, for perfect, free-standing cuts through the crystal, relaxed in r²SCAN, and scaled to each other method's lattice. The cover has one atom in each repeat of the bare film, or 5.6 per nm². It's perfectly ordered, so it changes the bands but scatters nothing. Its atoms lie 4.5 Å apart, in rows that are 3.9 Å apart and run at 0° to [1-1-1] and 60° to [1-10]. PBEsol+SOC has spin–orbit coupling. Sizes are nominal. The ballistic conductance counts the open channels at 300 K, and isn't a resistivity. It hasn't been checked against measurements."}], "members": [{"member": "0.68 nm, of W3FSi6", "note": "It has moments in r²SCAN, unlike the bulk in these runs. r²SCAN tends to overestimate a metal's moments, so they may be too large or spurious.", "r²SCAN": 0.466, "PBEsol": 0.606, "RPBE": 0.527}, {"member": "1.14 nm, of W5FSi10", "note": "It has moments in r²SCAN, unlike the bulk in these runs. r²SCAN tends to overestimate a metal's moments, so they may be too large or spurious. The methods differ by over half on the largest moment, which is part of their spread.", "r²SCAN": 0.428, "PBEsol": 0.494, "RPBE": 0.491, "PBEsol+SOC": 0.436}], "agreement": {"margin": 0.005, "all methods": {"on_each_member's_sign": {"agree": 2, "disagree": 0}, "on_each_pair's_order": {"agree": 1, "disagree": 0}}, "PBEsol against r²SCAN": {"on_each_member's_sign": {"agree": 2, "disagree": 0}, "on_each_pair's_order": {"agree": 1, "disagree": 0}, "mean_difference": 0.103, "mean_absolute_difference_as_percent_of_the_mean_size": 23.0, "mean_absolute_difference_in_changes_between_members_as_percent_of_their_mean_size": 194.7}, "RPBE against r²SCAN": {"on_each_member's_sign": {"agree": 2, "disagree": 0}, "on_each_pair's_order": {"agree": 1, "disagree": 0}, "mean_difference": 0.062, "mean_absolute_difference_as_percent_of_the_mean_size": 13.9, "mean_absolute_difference_in_changes_between_members_as_percent_of_their_mean_size": 5.3}}}, {"quantity": "the ballistic conductance per area along [1-10], in 1/(fΩ m²)", "methods_and_checks": [{"for": ["0.68 nm, of W3FSi6"], "about": "Plane-wave DFT in VASP, for perfect, free-standing cuts through the crystal, relaxed in r²SCAN, and scaled to each other method's lattice. The cover has one atom in each repeat of the bare film, or 5.6 per nm². It's perfectly ordered, so it changes the bands but scatters nothing. Its atoms lie 4.5 Å apart, in rows that are 3.9 Å apart and run at 0° to [1-1-1] and 60° to [1-10]. Sizes are nominal. The ballistic conductance counts the open channels at 300 K, and isn't a resistivity. It hasn't been checked against measurements."}, {"for": ["1.14 nm, of W5FSi10"], "about": "Plane-wave DFT in VASP, for perfect, free-standing cuts through the crystal, relaxed in r²SCAN, and scaled to each other method's lattice. The cover has one atom in each repeat of the bare film, or 5.6 per nm². It's perfectly ordered, so it changes the bands but scatters nothing. Its atoms lie 4.5 Å apart, in rows that are 3.9 Å apart and run at 0° to [1-1-1] and 60° to [1-10]. PBEsol+SOC has spin–orbit coupling. Sizes are nominal. The ballistic conductance counts the open channels at 300 K, and isn't a resistivity. It hasn't been checked against measurements."}], "members": [{"member": "0.68 nm, of W3FSi6", "note": "It has moments in r²SCAN, unlike the bulk in these runs. r²SCAN tends to overestimate a metal's moments, so they may be too large or spurious.", "r²SCAN": 0.529, "PBEsol": 0.601, "RPBE": 0.541}, {"member": "1.14 nm, of W5FSi10", "note": "It has moments in r²SCAN, unlike the bulk in these runs. r²SCAN tends to overestimate a metal's moments, so they may be too large or spurious. The methods differ by over half on the largest moment, which is part of their spread.", "r²SCAN": 0.372, "PBEsol": 0.439, "RPBE": 0.412, "PBEsol+SOC": 0.372}], "agreement": {"margin": 0.004, "all methods": {"on_each_member's_sign": {"agree": 2, "disagree": 0}, "on_each_pair's_order": {"agree": 1, "disagree": 0}}, "PBEsol against r²SCAN": {"on_each_member's_sign": {"agree": 2, "disagree": 0}, "on_each_pair's_order": {"agree": 1, "disagree": 0}, "mean_difference": 0.0695, "mean_absolute_difference_as_percent_of_the_mean_size": 15.4, "mean_absolute_difference_in_changes_between_members_as_percent_of_their_mean_size": 3.2}, "RPBE against r²SCAN": {"on_each_member's_sign": {"agree": 2, "disagree": 0}, "on_each_pair's_order": {"agree": 1, "disagree": 0}, "mean_difference": 0.026, "mean_absolute_difference_as_percent_of_the_mean_size": 5.8, "mean_absolute_difference_in_changes_between_members_as_percent_of_their_mean_size": 17.8}}}, {"quantity": "the adsorption energy over half a molecule, in eV", "methods_and_checks": [{"for": ["0.68 nm, of W3FSi6"], "about": "Plane-wave DFT in VASP, for perfect, free-standing cuts through the crystal, relaxed in r²SCAN, and scaled to each other method's lattice. The cover has one atom in each repeat of the bare film, or 5.6 per nm². It's perfectly ordered, so it changes the bands but scatters nothing. Its atoms lie 4.5 Å apart, in rows that are 3.9 Å apart and run at 0° to [1-1-1] and 60° to [1-10]. Sizes are nominal. The ballistic conductance counts the open channels at 300 K, and isn't a resistivity. It hasn't been checked against measurements."}, {"for": ["1.14 nm, of W5FSi10"], "about": "Plane-wave DFT in VASP, for perfect, free-standing cuts through the crystal, relaxed in r²SCAN, and scaled to each other method's lattice. The cover has one atom in each repeat of the bare film, or 5.6 per nm². It's perfectly ordered, so it changes the bands but scatters nothing. Its atoms lie 4.5 Å apart, in rows that are 3.9 Å apart and run at 0° to [1-1-1] and 60° to [1-10]. PBEsol+SOC has spin–orbit coupling. Sizes are nominal. The ballistic conductance counts the open channels at 300 K, and isn't a resistivity. It hasn't been checked against measurements."}], "members": [{"member": "0.68 nm, of W3FSi6", "note": "It has moments in r²SCAN, unlike the bulk in these runs. r²SCAN tends to overestimate a metal's moments, so they may be too large or spurious.", "r²SCAN": -3.77, "PBEsol": -3.63, "RPBE": -3.43}, {"member": "1.14 nm, of W5FSi10", "note": "It has moments in r²SCAN, unlike the bulk in these runs. r²SCAN tends to overestimate a metal's moments, so they may be too large or spurious. The methods differ by over half on the largest moment, which is part of their spread.", "r²SCAN": -3.78, "PBEsol": -3.67, "RPBE": -3.46}], "agreement": {"margin": 0.03, "all methods": {"on_each_member's_sign": {"agree": 2, "disagree": 0}, "on_each_pair's_order": {"agree": 0, "disagree": 0, "too_close_to_tell": 1}}, "PBEsol against r²SCAN": {"on_each_member's_sign": {"agree": 2, "disagree": 0}, "on_each_pair's_order": {"agree": 0, "disagree": 0, "too_close_to_tell": 1}, "mean_difference": 0.125, "mean_absolute_difference_as_percent_of_the_mean_size": 3.3, "mean_absolute_difference_in_changes_between_members_as_percent_of_their_mean_size": null}, "RPBE against r²SCAN": {"on_each_member's_sign": {"agree": 2, "disagree": 0}, "on_each_pair's_order": {"agree": 0, "disagree": 0, "too_close_to_tell": 1}, "mean_difference": 0.33, "mean_absolute_difference_as_percent_of_the_mean_size": 8.7, "mean_absolute_difference_in_changes_between_members_as_percent_of_their_mean_size": null}}}]}